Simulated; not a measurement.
{"formula": "Ba4Ga2Te2S5", "space_group": "P4/mbm", "property": "phonon spectrum", "method": {"name": "harmonic phonons by finite displacements in r²SCAN+rVV10", "program": "The DFT code for the forces and phonopy 4.13 for the interpolation, with our own scripts for the force constants and sums", "known_error": "In our tests of r²SCAN on insulators without moments, the highest optical frequency at Γ, without any longitudinal shift, was typically 1.3% from the measured one (91 crystals) and the entropy at 298 K 1.2% (62), with nine in ten within about 6 and 4%, but one soft polar mode was 30% too low."}, "notes": ["The force constants are from frozen waves at 6 distinct wavevectors, on a superlattice that is at least 16 Å across.", "The LO–TO splitting is from Born charges and ε∞ found by perturbation theory with r²SCAN.", "The optical frequencies at Γ are without the shift of the longitudinal modes.", "The sums over the modes are given whether or not the crystal survives to each temperature, and leave out anharmonicity and thermal expansion.", "An instability between the calculated wavevectors could be missed, as could a weak one to a uniform strain.", "The Debye temperature is that of a Debye spectrum with the same mean frequency, and can lie far from the usual one, which rests on the sound waves.", "The dispersion's lines are in the reciprocal axes of the conventional cell, and run from Γ up to the wave that doubles the primitive cell. A point with * is interpolated, which is least sure for the lowest branches, and can make a real mode imaginary. At ζ = 0 the longitudinal modes have their shift for that direction.", "The values leave out spin–orbit coupling.", "The remaining notes are on the crystal's structure and ground state.", "The gap in r²SCAN+rVV10 is typically 20 to 30% too narrow, by our tests.", "With spin–orbit coupling a gap in r²SCAN+rVV10 is usually too narrow, so it needn't be nearer the real one than the gap without."], "structure": {"cell": {"a": 8.311, "c": 10.62}, "sites": [["Ba", "4e", 0, 0, 0.2918], ["Ba", "4g", 0.1596, 0.6596, 0], ["Ga", "4f", 0, 0.5, 0.3371], ["Te", "4h", 0.1717, 0.6717, 0.5], ["S", "2a", 0, 0, 0], ["S", "8k", 0.35, 0.85, 0.2037]], "relaxed_in": "r²SCAN+rVV10", "starting_structure": "a guess, made by putting other elements into another crystal's structure, and relaxing or resizing it with learned potentials"}, "values": {"has_imaginary_modes": false, "highest_frequency_cm-1": 378, "optical_frequencies_at_gamma_cm-1": [57, 57, 60, 60, 64, 64, 71, 72, 72, 73, 74, 74, 77, 77, 77, 77, 79, 79, 80, 82, 84, 84, 86, 91, 96, 98, 98, 101, 103, 104, 116, 116, 116, 117, 117, 127, 128, 148, 149, 150, 150, 152, 153, 153, 158, 158, 162, 162, 166, 169, 169, 170, 177, 179, 180, 189, 193, 205, 205, 205, 213, 214, 214, 217, 222, 224, 224, 342, 342, 350, 353, 353, 353, 366, 375], "highest_longitudinal_frequency_at_gamma_cm-1": 378, "frequencies_at_zone_boundary_cm-1": {"Z": [31, 31, 40, 40, 61, 62, 62, 64, 67, 67, 67, 67, 73, 74, 75, 75, 75, 76, 76, 77, 81, 81, 82, 86, 88, 90, 90, 92, 94, 94, 95, 103, 108, 117, 117, 117, 117, 121, 125, 126, 148, 150, 150, 151, 151, 153, 153, 159, 159, 160, 160, 169, 169, 172, 173, 174, 178, 182, 199, 200, 205, 205, 207, 214, 214, 214, 222, 224, 224, 246, 343, 343, 353, 353, 356, 361, 376, 377], "X": [41, 41, 43, 43, 62, 62, 64, 64, 67, 67, 70, 70, 72, 72, 76, 76, 77, 77, 77, 77, 82, 82, 83, 83, 83, 83, 91, 91, 97, 97, 102, 102, 110, 110, 116, 116, 117, 117, 127, 127, 149, 149, 152, 152, 154, 154, 160, 160, 161, 161, 164, 164, 172, 172, 175, 175, 176, 176, 192, 192, 204, 204, 214, 214, 217, 217, 223, 223, 229, 229, 343, 343, 351, 351, 361, 361, 369, 369], "R": [46, 46, 51, 51, 52, 52, 57, 57, 68, 68, 70, 70, 74, 74, 76, 76, 80, 80, 81, 81, 82, 82, 84, 84, 89, 89, 91, 91, 92, 92, 95, 95, 113, 113, 115, 115, 118, 118, 121, 121, 150, 150, 152, 152, 156, 156, 160, 160, 163, 163, 163, 163, 170, 170, 171, 171, 176, 176, 196, 196, 203, 203, 209, 209, 216, 216, 225, 225, 230, 230, 344, 344, 354, 354, 363, 363, 365, 365], "M": [51, 51, 55, 55, 56, 56, 59, 59, 66, 66, 67, 67, 70, 70, 71, 71, 76, 76, 80, 80, 84, 84, 85, 85, 87, 87, 88, 88, 100, 100, 104, 104, 111, 111, 117, 117, 118, 118, 121, 121, 146, 146, 152, 152, 152, 152, 159, 159, 162, 162, 169, 169, 170, 170, 174, 174, 175, 175, 192, 192, 204, 204, 210, 210, 216, 216, 220, 220, 235, 235, 343, 343, 351, 351, 357, 357, 372, 372], "A": [53, 53, 57, 57, 59, 59, 59, 59, 64, 64, 65, 65, 69, 69, 70, 70, 77, 77, 82, 82, 82, 82, 84, 84, 85, 85, 86, 86, 100, 100, 108, 108, 113, 113, 114, 114, 119, 119, 119, 119, 145, 145, 152, 152, 154, 154, 155, 155, 158, 158, 170, 170, 171, 171, 172, 172, 182, 182, 193, 193, 204, 204, 207, 207, 210, 210, 227, 227, 232, 232, 344, 344, 357, 357, 358, 358, 365, 365]}, "dispersion_cm-1": {"(ζ, 0, 0)": {"ζ = 0": [0, 0, 0, 57, 57, 60, 60, 65, 65, 71, 72, 72, 73, 74, 74, 77, 77, 77, 77, 79, 80, 82, 84, 84, 84, 87, 91, 96, 98, 98, 101, 103, 104, 116, 116, 116, 117, 121, 127, 128, 148, 149, 150, 150, 152, 153, 157, 158, 162, 162, 166, 169, 169, 170, 175, 177, 179, 180, 189, 193, 205, 205, 211, 213, 214, 217, 222, 224, 224, 236, 342, 342, 350, 353, 353, 366, 367, 375], "ζ = 1/4*": [23, 23, 36, 54, 57, 61, 61, 64, 65, 68, 72, 73, 73, 74, 75, 75, 76, 77, 77, 79, 80, 82, 82, 84, 88, 89, 89, 90, 96, 99, 101, 103, 108, 113, 114, 116, 117, 123, 124, 128, 147, 149, 151, 151, 153, 154, 157, 159, 161, 162, 163, 167, 170, 172, 175, 177, 178, 178, 190, 193, 202, 208, 211, 214, 215, 217, 221, 225, 225, 233, 343, 343, 351, 353, 355, 365, 367, 373], "ζ = 1/2": [41, 41, 43, 43, 62, 62, 64, 64, 67, 67, 70, 70, 72, 72, 76, 76, 77, 77, 77, 77, 82, 82, 83, 83, 83, 83, 91, 91, 97, 97, 102, 102, 110, 110, 116, 116, 117, 117, 127, 127, 149, 149, 152, 152, 154, 154, 160, 160, 161, 161, 164, 164, 172, 172, 175, 175, 176, 176, 192, 192, 204, 204, 214, 214, 217, 217, 223, 223, 229, 229, 343, 343, 351, 351, 361, 361, 369, 369]}, "(ζ, ζ, 0)": {"ζ = 0": [0, 0, 0, 57, 57, 60, 60, 65, 65, 71, 72, 72, 73, 74, 74, 77, 77, 77, 77, 79, 80, 82, 84, 84, 84, 87, 91, 96, 98, 98, 101, 103, 104, 116, 116, 116, 117, 121, 127, 128, 148, 149, 150, 150, 152, 153, 157, 158, 162, 162, 166, 169, 169, 170, 175, 177, 179, 180, 189, 193, 205, 205, 211, 213, 214, 217, 222, 224, 224, 236, 342, 342, 350, 353, 353, 366, 367, 375], "ζ = 1/4*": [28, 32, 50, 54, 59, 60, 60, 65, 65, 69, 69, 71, 71, 72, 74, 75, 76, 77, 78, 79, 80, 84, 84, 85, 86, 87, 89, 92, 93, 99, 102, 103, 110, 113, 114, 117, 117, 118, 122, 129, 147, 148, 150, 152, 154, 154, 157, 160, 161, 162, 162, 170, 170, 171, 174, 176, 176, 177, 191, 193, 202, 207, 208, 215, 215, 219, 219, 220, 230, 235, 343, 343, 351, 352, 355, 363, 369, 372], "ζ = 1/2": [51, 51, 55, 55, 56, 56, 59, 59, 66, 66, 67, 67, 70, 70, 71, 71, 76, 76, 80, 80, 84, 84, 85, 85, 87, 87, 88, 88, 100, 100, 104, 104, 111, 111, 117, 117, 118, 118, 121, 121, 146, 146, 152, 152, 152, 152, 159, 159, 162, 162, 169, 169, 170, 170, 174, 174, 175, 175, 192, 192, 204, 204, 210, 210, 216, 216, 220, 220, 235, 235, 343, 343, 351, 351, 357, 357, 372, 372]}, "(0, 0, ζ)": {"ζ = 0": [0, 0, 0, 57, 57, 60, 60, 65, 65, 71, 72, 72, 73, 74, 74, 77, 77, 77, 77, 79, 79, 82, 83, 84, 84, 87, 91, 96, 98, 98, 101, 103, 109, 116, 116, 116, 117, 117, 127, 128, 148, 149, 150, 150, 152, 153, 153, 158, 158, 162, 162, 166, 169, 169, 170, 179, 180, 180, 193, 202, 205, 205, 205, 214, 214, 217, 222, 224, 224, 245, 342, 342, 350, 353, 353, 366, 375, 378], "ζ = 1/4*": [18, 18, 32, 51, 51, 60, 60, 65, 65, 71, 71, 72, 73, 75, 75, 76, 77, 77, 77, 80, 80, 82, 83, 86, 86, 86, 90, 90, 97, 97, 101, 103, 104, 116, 116, 117, 117, 122, 124, 126, 148, 149, 150, 150, 151, 153, 153, 158, 158, 162, 162, 169, 169, 169, 171, 177, 179, 181, 195, 204, 204, 205, 205, 214, 214, 216, 222, 224, 224, 245, 343, 343, 353, 353, 353, 364, 376, 377], "ζ = 1/2": [31, 31, 40, 40, 61, 62, 62, 64, 67, 67, 67, 67, 73, 74, 75, 75, 75, 76, 76, 77, 81, 81, 82, 86, 88, 90, 90, 92, 94, 94, 95, 103, 108, 117, 117, 117, 117, 121, 125, 126, 148, 150, 150, 151, 151, 153, 153, 159, 159, 160, 160, 169, 169, 172, 173, 174, 178, 182, 199, 200, 205, 205, 207, 214, 214, 214, 222, 224, 224, 246, 343, 343, 353, 353, 356, 361, 376, 377]}}, "density_of_states": {"bin_width_cm-1": 20, "percent_of_modes": [0, 1, 6, 17, 14, 9, 3, 11, 12, 3, 8, 5, 0, 0, 0, 0, 0, 7, 4]}, "mean_frequency_cm-1": 149, "mean_frequency_by_element_cm-1": {"Ba": 87, "Ga": 174, "Te": 102, "S": 208}, "debye_temperature_of_the_mean_frequency_K": 286, "widest_gap_cm-1": 96, "branch_groups": [{"branches": 40, "range_cm-1": [0, 130], "kinetic_energy_percent": {"Ba": 57, "Te": 23, "Ga": 10}}, {"branches": 18, "range_cm-1": [145, 182], "kinetic_energy_percent": {"S": 67, "Ga": 18, "Te": 11}}, {"branches": 12, "range_cm-1": [189, 246], "kinetic_energy_percent": {"S": 65, "Ga": 24}}, {"branches": 2, "range_cm-1": [342, 344], "kinetic_energy_percent": {"S": 74, "Ga": 26}}, {"branches": 6, "range_cm-1": [350, 378], "kinetic_energy_percent": {"S": 81, "Ga": 19}}], "zero_point_energy_meV_per_atom": 27.7, "vibrational_free_energy_meV_per_atom": {"50 K": 27, "100 K": 22, "200 K": -2, "298 K": -36, "600 K": -184, "1000 K": -439}, "vibrational_entropy_J_per_K_mol_atoms": {"50 K": 5.4, "100 K": 14.8, "200 K": 28.7, "298 K": 37.9, "600 K": 54.8, "1000 K": 67.4}, "isochoric_heat_capacity_J_per_K_mol_atoms": {"50 K": 9.7, "100 K": 17.3, "200 K": 22.2, "298 K": 23.6, "600 K": 24.6, "1000 K": 24.8}, "isochoric_specific_heat_at_298_K_J_per_g_K": 0.278, "mean_on_site_force_constant_N_per_m": {"Ba": 69, "Ga": 157, "Te": 96, "S": 96}, "rms_displacement_along_one_axis_at_298_K_Å": {"Ba": 0.102, "Ga": 0.098, "Te": 0.1, "S": 0.105}, "rms_displacement_along_one_axis_at_0_K_Å": {"Ba": 0.04, "Ga": 0.044, "Te": 0.04, "S": 0.056}, "rms_displacement_by_axis_at_298_K_Å": {"Ba": {"c": 0.101, "perpendicular to c": 0.103}, "Ga": {"c": 0.087, "perpendicular to c": 0.103}, "Te": {"c": 0.097, "perpendicular to c": 0.102}, "S": {"c": 0.102, "perpendicular to c": 0.107}}}, "ground_state": {"method": "r²SCAN+rVV10", "program": "dft", "energy_above_hull_meV_per_atom": 0, "magnetic_order": "none"}, "notes_on_the_results": {"notes": ["The zone's boundary is listed only where a wave doubles the cell. The softest mode there has 72% of its kinetic energy on Ba and 17% on S, and moves the atoms mostly perpendicular to c."]}, "run_times": {"this_property": ["r²SCAN+rVV10 single point (26 atoms, 32 k-points): 36 s on 4 vCPUs (AMD EPYC).", "r²SCAN+rVV10 single point, 56 runs: from 17 s (26 atoms, 32 k-points) to 58 s (52 atoms, 16 k-points) on 16 vCPUs (AMD EPYC), summing to 34 min.", "r²SCAN DFPT permittivity and Born charges with their ground state (26 atoms, 36 k-points, further k-points of its own for the field's response): 34 s on 16 vCPUs (AMD EPYC).", "phonopy, phonon spectrum and thermal properties from given force constants (26 atoms): 3 s on 4 vCPUs (AMD EPYC).", "phonopy, phonon density of states from given force constants (26 atoms): 2 s on 4 vCPUs (AMD EPYC).", "phonopy, phonon dispersion from given force constants (26 atoms): 1 s on 4 vCPUs (AMD EPYC).", "Together these used 9.3 vCPU-hours."]}}